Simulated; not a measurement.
{"series": "A film of polar (Pca2₁) Hf₀.₅Zr₀.₅O₂ (001), 8 cation planes thick, at the polar bulk's lattice, between RhAl(110) electrodes, polarised upwards, with one O vacancy", "what_changes": "the defect's depth, from the bottom", "about": "These values are gathered from the members' own records, and the series may have further members that aren't given here. A pair of members is compared in the methods that have both. The methods disagree on it if two put it in opposite orders, each by more than any stated margin, and it's otherwise too close to tell if one is within that margin. Signs are counted likewise. A percentage is null where the mean size is within the margin. Agreement between methods doesn't show that they're right.", "quantities": [{"quantity": "the energy to make the defect, in eV, against half of O₂", "methods_and_checks": ["Each is a shorted, periodic stack at 0 K, relaxed in r²SCAN+rVV10 in VASP from one domain, with interfaces that the learned potential PET-MAD proposed. The other methods are single points on that structure. The electrodes are strained onto the film, by amounts and in cells that can differ between members. An alloy is one ordered arrangement. A stack with an electrode of pure Fe, Co or Ni has collinear spin, and any other has no spin, even if it's magnetic. A defect can trade electrons with the electrodes, and a charged one is then a sheet of charge, which can cost more than a dilute one would. These energies have no measured values to be checked against. Faces of nearly the same energy can have very different barriers, and the search can miss a lower one. Between HfO₂, Hf₀.₅Zr₀.₅O₂ and ZrO₂ on one electrode, beyond the usual shift between those films, 30% of the barriers differed by over 0.25 eV (14% of their mean), and the worst by 2.5 eV, which can reverse the change on switching. So such a difference may come from the face that was found, and not from the film or electrode."], "members": [{"member": "in the outermost layer at the bottom face", "note": "There is one in 79 Å², and the emptied site is -1.7 Å above the bottom cation plane.", "r²SCAN+rVV10": 3.6, "PBEsol": 3.19, "LDA": 3.62, "RPBE": 2.85}, {"member": "in the outermost layer at the top face", "note": "There is one in 79 Å², and the emptied site is 18.0 Å above the bottom cation plane.", "r²SCAN+rVV10": 4.28, "PBEsol": 3.96, "LDA": 4.4, "RPBE": 3.55}], "agreement": {"margin": 0.05, "all methods": {"on_each_member's_sign": {"agree": 2, "disagree": 0}, "on_each_pair's_order": {"agree": 1, "disagree": 0}}, "PBEsol against r²SCAN+rVV10": {"on_each_member's_sign": {"agree": 2, "disagree": 0}, "on_each_pair's_order": {"agree": 1, "disagree": 0}, "mean_difference": -0.365, "mean_absolute_difference_as_percent_of_the_mean_size": 9.3, "mean_absolute_difference_in_changes_between_members_as_percent_of_their_mean_size": 13.2}, "LDA against r²SCAN+rVV10": {"on_each_member's_sign": {"agree": 2, "disagree": 0}, "on_each_pair's_order": {"agree": 1, "disagree": 0}, "mean_difference": 0.07, "mean_absolute_difference_as_percent_of_the_mean_size": 1.8, "mean_absolute_difference_in_changes_between_members_as_percent_of_their_mean_size": 14.7}, "RPBE against r²SCAN+rVV10": {"on_each_member's_sign": {"agree": 2, "disagree": 0}, "on_each_pair's_order": {"agree": 1, "disagree": 0}, "mean_difference": -0.74, "mean_absolute_difference_as_percent_of_the_mean_size": 18.8, "mean_absolute_difference_in_changes_between_members_as_percent_of_their_mean_size": 2.9}}}]}